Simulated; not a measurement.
{"material": "I4/mmm Sr₂TiO₄(001) on Fm-3m MgO(100)", "family": "junctions of semiconductors and insulators", "design": {"substrate": "MgO", "film": "Sr2TiO4", "fit": 1}, "method": "One abrupt interface between two stoichiometric slabs in vacuum, at 0 K, with the film strained to the substrate. Each crystal was relaxed beforehand in r²SCAN+rVV10 in VASP. The learned potential PET-MAD ranked its faces and endings, and with D3 chose the arrangement, and but for a ferromagnet set the film's thinning and inner displacements and each slab's far face, which DFT holds as they are. r²SCAN+rVV10 in our DFT code (PAW, 480 eV, dipole correction) relaxed up to 6 Å on each side of the interface, and the same atoms of each slab alone, for up to three pairs of endings. The values are those of the pair with the highest work of separation less what its two cuts cost in the potential. Band edges are those of the unstrained bulk crystals in HSE06, plus any spin–orbit shift from r²SCAN in VASP, lined up by the atoms' potentials in each slab's middle, and followed to the interface along any field there.", "check_against_measurements": {"summary": "The valence offsets were compared with published measurements on 103 pairs, whatever face was measured, and the conduction offsets on 40, many of them derived from measured gaps. They were 0.91 and 0.93 eV off (root mean square). Half of the valence offsets were within 0.38 eV, but 19 missed by over 1 eV, and the worst by 3.9 eV. Sorted afterwards, those with a face that is said to be made neutral by a partly filled plane, or with a warning of a field, did no better than predicting no change, and those with a gap of over 6 eV were about 1.2 eV off. The work and the dipole are unchecked. About a fifth of the library was added after this comparison: most of its magnets, ordered alloys and semimetals, every crystal of over 24 atoms, and those with Pr, Nd or a noble gas.", "properties": {"valence offset": {"bar": "missed, with a mean error in a change of 0.92 eV, against a bar of 0.35 and 1.76 for predicting no change", "least_change_taken_as_resolved": "0.95 eV"}, "conduction offset": {"bar": "missed, with a mean error in a change of 0.70 eV, against a bar of 0.35 and 1.42 for predicting no change", "least_change_taken_as_resolved": "0.95 eV"}}}, "known_limit": "Our DFT code often warns that a k-mesh, which is shifted off Γ, lacks the crystal's symmetry. For 107 bulk crystals with that warning, the HSE06 gaps were within 0.1 eV of VASP's. Its effect on the slabs is untested.", "warnings": ["Nothing tests whether the two crystals would react, or whether this interface could be grown. Other faces, endings or oxygen contents can give very different values."], "substrate": {"formula": "MgO", "space_group": "Fm-3m", "lattice_lengths_A": [4.185, 4.185, 4.185], "face": "(100)", "cells_in_the_ending": 1, "outer_planes_before_relaxing": "MgO, MgO at 2.1 Å", "hse06_gap_eV": 6.69, "spin_orbit_coupling_included": false, "bare_ionisation_energy_eV": 6.3, "bare_electron_affinity_eV": -0.39}, "film": {"formula": "Sr2TiO4", "space_group": "I4/mmm", "lattice_lengths_A": [3.881, 3.881, 12.579], "face": "(001)", "cells_in_the_ending": 1, "outer_planes_before_relaxing": "SrO, TiO₂ at 2.0 Å", "hse06_gap_eV": 3.53, "spin_orbit_coupling_included": true, "bare_ionisation_energy_eV": 4.94, "bare_electron_affinity_eV": 1.4}, "fit": "5 cells of Sr₂TiO₄(001) on 9 of MgO(100), with [120] along [011], in 78.8 Å² and 267 atoms; the film is strained by +2.3% and +2.3% in the plane and −1.2% along its normal", "values": {"valence_offset_eV": 0.36, "conduction_offset_eV": -2.8, "work_of_separation_J_per_m2": 0.62, "shortest_distance_across_A": 2.27, "interface_dipole_eV": -1.0, "alignment": "straddling (type I), with the lower conduction edge in Sr₂TiO₄ and the higher valence edge in Sr₂TiO₄"}, "standard_errors": {}, "definitions": {"valence_offset_eV": "The film's valence edge less the substrate's.", "conduction_offset_eV": "The film's conduction edge less the substrate's.", "work_of_separation_J_per_m2": "The energy to part the interface into two relaxed slabs, with the film still strained.", "shortest_distance_across_A": "The shortest distance between an atom of the substrate and one of the film.", "interface_dipole_eV": "How far joining raises the film's levels against the substrate's, from where a common vacuum level puts them."}, "search": ["the learned potential PET-MAD, with D3's dispersion, relaxed 32 placings, and has a work of separation of 0.78 J/m² for this one", "MgO ends, before relaxing and in one cell of its face, in MgO, MgO at 2.1 Å", "Sr₂TiO₄ ends, before relaxing and in one cell of its face, in SrO, TiO₂ at 2.0 Å"], "other_endings": [], "bonding": "shortest distance across 2.27 Å (O–Mg, the film's atom first); contacts within 1.17 times their covalent radii and 0.7 Å of both atoms' shortest: O–Mg 5.1 per nm² at 2.27–2.29 Å, Sr–O 5.1 per nm² at 2.68–2.70 Å, Sr–Mg 6.3 per nm² at 2.95–3.21 Å", "structure": {"cell_A": [[8.877, 0.0, 0.0], [0.0, 8.877, 0.0], [0.0, 0.0, 50.4]], "symbols": "Mg O Mg O Mg O Mg O Mg O Mg O Mg O Mg O Mg O Mg O Mg O Mg O Mg O Mg O Mg O Mg O Mg O Mg O Mg O Mg O Mg O Mg O Mg O Mg O Mg O Mg O Mg O Mg O Mg O Mg O Mg O Mg O Mg O Mg O Mg O Mg O Mg O Mg O Mg O Mg O Mg O Mg O Mg O Mg O Mg O Mg O Mg O Mg O Mg O Mg O Mg O Mg O Mg O Mg O Mg O Mg O Mg O Mg O Mg O Mg O Mg O Mg O Mg O Mg O Mg O Mg O Mg O Mg O Mg O Mg O Mg O Mg O Mg O Mg O Mg O Mg O Mg O Mg O Mg O Mg O Mg O O Sr Ti O O Sr O O Sr Ti O O Sr O O Sr Ti O O Sr O O Sr Ti O O Sr O O Sr Ti O O Sr O O Sr Ti O O Sr O O Sr Ti O O Sr O O Sr Ti O O Sr O O Sr Ti O O Sr O O Sr Ti O O Sr O O Sr Ti O O Sr O O Sr Ti O O Sr O O Sr Ti O O Sr O O Sr Ti O O Sr O O Sr Ti O O Sr O", "substrate_atoms": 162, "positions_from_the_learned_potential_A": [[8.87, 8.88, 7.43], [1.48, 1.48, 7.41], [1.48, 1.48, 9.51], [8.87, 8.88, 9.53], [2.96, 2.96, 11.61], [1.48, 1.48, 11.63], [1.48, 1.48, 13.71], [0.0, 2.96, 13.71], [0.0, 0.0, 15.8], [1.48, 1.48, 15.8], [1.48, 1.48, 17.89], [2.96, 0.0, 17.89], [0.0, 8.87, 20.0], [1.48, 1.48, 19.98], [1.47, 1.43, 22.12], [0.01, 8.85, 22.08], [8.81, 8.72, 24.52], [1.46, 1.54, 24.32], [8.87, 2.96, 7.43], [1.48, 4.44, 7.41], [1.48, 4.44, 9.51], [8.87, 2.96, 9.53], [2.96, 5.92, 11.61], [1.48, 4.44, 11.63], [1.48, 4.44, 13.71], [0.0, 5.92, 13.71], [0.0, 2.96, 15.8], [1.48, 4.44, 15.8], [1.48, 4.44, 17.89], [2.96, 2.96, 17.89], [8.87, 2.95, 19.99], [1.48, 4.44, 19.97], [1.48, 4.44, 22.01], [8.87, 2.95, 22.06], [0.03, 2.99, 24.08], [1.49, 4.45, 24.01], [8.87, 5.92, 7.43], [1.48, 7.4, 7.41], [1.48, 7.4, 9.51], [8.87, 5.92, 9.53], [2.96, 8.88, 11.61], [1.48, 7.4, 11.63], [1.48, 7.4, 13.71], [0.0, 8.88, 13.71], [0.0, 5.92, 15.8], [1.48, 7.4, 15.8], [1.48, 7.4, 17.89], [2.96, 5.92, 17.89], [8.87, 5.92, 19.99], [1.48, 7.4, 19.98], [1.49, 7.45, 22.12], [8.87, 5.93, 22.05], [0.02, 5.9, 24.07], [1.51, 7.34, 24.32], [2.96, 8.88, 7.43], [4.44, 1.48, 7.41], [4.44, 1.48, 9.51], [2.96, 8.88, 9.53], [5.92, 2.96, 11.61], [4.44, 1.48, 11.63], [4.44, 1.48, 13.71], [2.96, 2.96, 13.71], [2.96, 0.0, 15.8], [4.44, 1.48, 15.8], [4.44, 1.48, 17.89], [5.92, 8.88, 17.89], [2.96, 0.01, 20.0], [4.44, 1.48, 19.97], [4.45, 1.5, 22.09], [2.96, 0.02, 22.08], [3.03, 0.15, 24.51], [4.52, 1.52, 24.2], [2.96, 2.96, 7.43], [4.44, 4.44, 7.41], [4.44, 4.44, 9.51], [2.96, 2.96, 9.53], [5.92, 5.92, 11.61], [4.44, 4.44, 11.63], [4.44, 4.44, 13.71], [2.96, 5.92, 13.71], [2.96, 2.96, 15.8], [4.44, 4.44, 15.8], [4.44, 4.44, 17.89], [5.92, 2.96, 17.89], [2.97, 2.95, 19.99], [4.44, 4.44, 19.98], [4.49, 4.43, 22.12], [2.97, 2.95, 22.05], [2.94, 2.98, 24.07], [4.38, 4.41, 24.31], [2.96, 5.92, 7.43], [4.44, 7.4, 7.41], [4.44, 7.4, 9.51], [2.96, 5.92, 9.53], [5.92, 8.88, 11.61], [4.44, 7.4, 11.63], [4.44, 7.4, 13.71], [2.96, 8.88, 13.71], [2.96, 5.92, 15.8], [4.44, 7.4, 15.8], [4.44, 7.4, 17.89], [5.92, 5.92, 17.89], [2.97, 5.92, 19.99], [4.44, 7.4, 19.97], [4.42, 7.41, 22.09], [2.97, 5.93, 22.05], [2.94, 5.9, 24.06], [4.4, 7.47, 24.2], [5.92, 8.88, 7.43], [7.4, 1.48, 7.41], [7.4, 1.48, 9.51], [5.92, 8.88, 9.53], [8.88, 2.96, 11.61], [7.4, 1.48, 11.63], [7.4, 1.48, 13.71], [5.92, 2.96, 13.71], [5.92, 0.0, 15.8], [7.4, 1.48, 15.8], [7.4, 1.48, 17.89], [8.88, 0.0, 17.89], [5.92, 8.88, 19.98], [7.4, 1.48, 19.97], [7.42, 1.47, 22.1], [5.92, 8.88, 22.01], [5.92, 8.87, 23.96], [7.45, 1.4, 24.2], [5.92, 2.96, 7.43], [7.4, 4.44, 7.41], [7.4, 4.44, 9.51], [5.92, 2.96, 9.53], [8.88, 5.92, 11.61], [7.4, 4.44, 11.63], [7.4, 4.44, 13.71], [5.92, 5.92, 13.71], [5.92, 2.96, 15.8], [7.4, 4.44, 15.8], [7.4, 4.44, 17.89], [8.88, 2.96, 17.89], [5.93, 2.96, 20.0], [7.4, 4.44, 19.98], [7.35, 4.45, 22.12], [5.94, 2.96, 22.08], [6.08, 2.88, 24.52], [7.46, 4.46, 24.32], [5.92, 5.92, 7.43], [7.4, 7.4, 7.41], [7.4, 7.4, 9.51], [5.92, 5.92, 9.53], [8.88, 8.88, 11.61], [7.4, 7.4, 11.63], [7.4, 7.4, 13.71], [5.92, 8.88, 13.71], [5.92, 5.92, 15.8], [7.4, 7.4, 15.8], [7.4, 7.4, 17.89], [8.88, 5.92, 17.89], [5.91, 5.92, 20.0], [7.39, 7.39, 19.97], [7.39, 7.37, 22.09], [5.9, 5.91, 22.08], [5.77, 5.98, 24.51], [7.32, 7.35, 24.19], [3.23, 0.85, 42.99], [2.37, 7.08, 42.8], [3.26, 0.87, 41.08], [1.46, 8.85, 41.07], [4.13, 7.96, 41.07], [2.36, 7.08, 39.26], [3.23, 0.86, 39.09], [2.36, 7.07, 36.81], [3.25, 0.86, 36.64], [2.36, 7.07, 34.85], [4.13, 7.96, 34.85], [1.47, 8.85, 34.85], [3.25, 0.86, 33.05], [2.36, 7.07, 32.88], [3.29, 0.79, 30.58], [2.38, 7.08, 30.44], [3.26, 0.85, 28.64], [1.47, 8.85, 28.73], [4.17, 7.92, 28.59], [2.21, 7.14, 26.92], [1.43, 4.34, 26.78], [5.0, 6.18, 42.99], [4.15, 3.53, 42.8], [5.03, 6.19, 41.08], [3.24, 5.3, 41.07], [5.91, 4.41, 41.07], [4.14, 3.53, 39.26], [5.01, 6.18, 39.09], [4.13, 3.52, 36.81], [5.02, 6.19, 36.64], [4.13, 3.52, 34.85], [5.91, 4.41, 34.85], [3.24, 5.3, 34.85], [5.02, 6.19, 33.05], [4.13, 3.52, 32.88], [5.06, 6.22, 30.57], [4.14, 3.53, 30.44], [5.04, 6.21, 28.62], [3.25, 5.32, 28.6], [5.9, 4.41, 28.73], [4.17, 3.66, 26.92], [3.12, 0.61, 26.65], [8.55, 7.96, 42.99], [7.7, 5.3, 42.8], [8.59, 7.97, 41.08], [6.79, 7.07, 41.07], [0.58, 6.19, 41.07], [7.69, 5.3, 39.26], [8.56, 7.96, 39.09], [7.68, 5.3, 36.81], [8.57, 7.96, 36.64], [7.68, 5.3, 34.85], [0.58, 6.19, 34.85], [6.79, 7.07, 34.85], [8.57, 7.96, 33.05], [7.68, 5.3, 32.88], [8.53, 8.0, 30.58], [7.68, 5.32, 30.44], [8.56, 7.99, 28.63], [6.83, 7.11, 28.6], [0.56, 6.2, 28.61], [7.65, 5.13, 26.92], [6.54, 2.76, 26.65], [1.45, 4.41, 42.99], [0.59, 1.75, 42.8], [1.48, 4.42, 41.08], [8.56, 3.52, 41.07], [2.36, 2.64, 41.07], [0.59, 1.75, 39.26], [1.46, 4.41, 39.09], [0.58, 1.75, 36.81], [1.47, 4.41, 36.64], [0.58, 1.75, 34.85], [2.36, 2.64, 34.85], [8.57, 3.52, 34.85], [1.47, 4.41, 33.05], [0.58, 1.75, 32.88], [1.47, 4.4, 30.6], [0.58, 1.75, 30.44], [1.47, 4.43, 28.62], [8.53, 3.5, 28.65], [2.39, 2.6, 28.64], [0.74, 1.73, 26.93], [8.7, 8.23, 26.65], [6.78, 2.63, 42.99], [5.92, 8.85, 42.8], [6.81, 2.64, 41.08], [5.01, 1.74, 41.07], [7.68, 0.86, 41.07], [5.91, 8.85, 39.26], [6.78, 2.63, 39.09], [5.91, 8.85, 36.81], [6.8, 2.64, 36.64], [5.91, 8.85, 34.85], [7.68, 0.86, 34.85], [5.02, 1.75, 34.85], [6.8, 2.64, 33.05], [5.91, 8.85, 32.88], [6.72, 2.59, 30.58], [5.9, 8.85, 30.45], [6.78, 2.63, 28.65], [4.98, 1.71, 28.6], [7.64, 0.89, 28.6], [5.91, 8.86, 26.92], [5.28, 6.07, 26.65]], "relaxed_positions_A": [[8.87, 8.88, 7.43], [1.48, 1.48, 7.41], [1.48, 1.48, 9.51], [8.87, 8.88, 9.53], [2.96, 2.96, 11.61], [1.48, 1.48, 11.63], [1.48, 1.48, 13.71], [0.0, 2.96, 13.71], [0.0, 0.0, 15.8], [1.48, 1.48, 15.8], [1.48, 1.48, 17.89], [2.96, 0.0, 17.89], [-0.0, 8.87, 20.0], [1.48, 1.48, 20.0], [1.47, 1.43, 22.12], [0.0, 8.85, 22.12], [8.81, 8.74, 24.47], [1.45, 1.53, 24.34], [8.87, 2.96, 7.43], [1.48, 4.44, 7.41], [1.48, 4.44, 9.51], [8.87, 2.96, 9.53], [2.96, 5.92, 11.61], [1.48, 4.44, 11.63], [1.48, 4.44, 13.71], [0.0, 5.92, 13.71], [0.0, 2.96, 15.8], [1.48, 4.44, 15.8], [1.48, 4.44, 17.89], [2.96, 2.96, 17.89], [8.87, 2.95, 19.99], [1.48, 4.44, 19.98], [1.48, 4.44, 22.02], [8.87, 2.95, 22.08], [0.02, 2.99, 24.09], [1.48, 4.45, 24.03], [8.87, 5.92, 7.43], [1.48, 7.4, 7.41], [1.48, 7.4, 9.51], [8.87, 5.92, 9.53], [2.96, 8.88, 11.61], [1.48, 7.4, 11.63], [1.48, 7.4, 13.71], [0.0, 8.88, 13.71], [0.0, 5.92, 15.8], [1.48, 7.4, 15.8], [1.48, 7.4, 17.89], [2.96, 5.92, 17.89], [8.87, 5.92, 19.99], [1.48, 7.4, 20.0], [1.49, 7.44, 22.12], [8.87, 5.93, 22.07], [0.03, 5.9, 24.08], [1.51, 7.34, 24.35], [2.96, 8.88, 7.43], [4.44, 1.48, 7.41], [4.44, 1.48, 9.51], [2.96, 8.88, 9.53], [5.92, 2.96, 11.61], [4.44, 1.48, 11.63], [4.44, 1.48, 13.71], [2.96, 2.96, 13.71], [2.96, 0.0, 15.8], [4.44, 1.48, 15.8], [4.44, 1.48, 17.89], [5.92, 8.88, 17.89], [2.96, 0.01, 20.0], [4.44, 1.48, 19.99], [4.45, 1.5, 22.1], [2.96, 0.02, 22.12], [3.02, 0.14, 24.48], [4.51, 1.52, 24.23], [2.96, 2.96, 7.43], [4.44, 4.44, 7.41], [4.44, 4.44, 9.51], [2.96, 2.96, 9.53], [5.92, 5.92, 11.61], [4.44, 4.44, 11.63], [4.44, 4.44, 13.71], [2.96, 5.92, 13.71], [2.96, 2.96, 15.8], [4.44, 4.44, 15.8], [4.44, 4.44, 17.89], [5.92, 2.96, 17.89], [2.96, 2.95, 19.99], [4.44, 4.43, 20.0], [4.48, 4.42, 22.12], [2.97, 2.95, 22.07], [2.93, 2.98, 24.08], [4.38, 4.4, 24.34], [2.96, 5.92, 7.43], [4.44, 7.4, 7.41], [4.44, 7.4, 9.51], [2.96, 5.92, 9.53], [5.92, 8.88, 11.61], [4.44, 7.4, 11.63], [4.44, 7.4, 13.71], [2.96, 8.88, 13.71], [2.96, 5.92, 15.8], [4.44, 7.4, 15.8], [4.44, 7.4, 17.89], [5.92, 5.92, 17.89], [2.97, 5.92, 19.99], [4.43, 7.4, 19.99], [4.42, 7.41, 22.1], [2.97, 5.93, 22.07], [2.95, 5.89, 24.08], [4.4, 7.47, 24.23], [5.92, 8.88, 7.43], [7.4, 1.48, 7.41], [7.4, 1.48, 9.51], [5.92, 8.88, 9.53], [8.88, 2.96, 11.61], [7.4, 1.48, 11.63], [7.4, 1.48, 13.71], [5.92, 2.96, 13.71], [5.92, 0.0, 15.8], [7.4, 1.48, 15.8], [7.4, 1.48, 17.89], [8.88, 0.0, 17.89], [5.92, 8.88, 19.98], [7.4, 1.48, 19.99], [7.42, 1.47, 22.1], [5.92, 8.88, 22.03], [5.92, 8.88, 23.97], [7.44, 1.41, 24.22], [5.92, 2.96, 7.43], [7.4, 4.44, 7.41], [7.4, 4.44, 9.51], [5.92, 2.96, 9.53], [8.88, 5.92, 11.61], [7.4, 4.44, 11.63], [7.4, 4.44, 13.71], [5.92, 5.92, 13.71], [5.92, 2.96, 15.8], [7.4, 4.44, 15.8], [7.4, 4.44, 17.89], [8.88, 2.96, 17.89], [5.92, 2.96, 20.0], [7.4, 4.44, 20.0], [7.35, 4.45, 22.12], [5.94, 2.96, 22.12], [6.05, 2.89, 24.48], [7.45, 4.47, 24.35], [5.92, 5.92, 7.43], [7.4, 7.4, 7.41], [7.4, 7.4, 9.51], [5.92, 5.92, 9.53], [8.88, 8.88, 11.61], [7.4, 7.4, 11.63], [7.4, 7.4, 13.71], [5.92, 8.88, 13.71], [5.92, 5.92, 15.8], [7.4, 7.4, 15.8], [7.4, 7.4, 17.89], [8.88, 5.92, 17.89], [5.91, 5.92, 20.0], [7.39, 7.39, 19.99], [7.39, 7.37, 22.1], [5.89, 5.91, 22.12], [5.78, 5.98, 24.47], [7.33, 7.36, 24.22], [3.22, 0.85, 43.01], [2.37, 7.08, 42.81], [3.26, 0.87, 41.09], [1.46, 8.85, 41.08], [4.13, 7.96, 41.08], [2.36, 7.08, 39.28], [3.23, 0.86, 39.1], [2.35, 7.07, 36.83], [3.24, 0.86, 36.65], [2.35, 7.07, 34.86], [4.13, 7.96, 34.86], [1.47, 8.85, 34.86], [3.24, 0.86, 33.07], [2.35, 7.07, 32.9], [3.29, 0.79, 30.62], [2.38, 7.09, 30.45], [3.25, 0.86, 28.66], [1.47, 8.85, 28.76], [4.17, 7.92, 28.61], [2.22, 7.14, 26.93], [1.43, 4.34, 26.81], [5.0, 6.18, 43.01], [4.14, 3.53, 42.81], [5.03, 6.19, 41.09], [3.23, 5.3, 41.08], [5.9, 4.41, 41.08], [4.14, 3.53, 39.28], [5.0, 6.18, 39.1], [4.13, 3.52, 36.83], [5.02, 6.19, 36.65], [4.13, 3.52, 34.86], [5.9, 4.41, 34.86], [3.24, 5.3, 34.86], [5.02, 6.19, 33.07], [4.13, 3.52, 32.9], [5.06, 6.22, 30.62], [4.14, 3.52, 30.46], [5.04, 6.21, 28.64], [3.25, 5.32, 28.64], [5.9, 4.41, 28.76], [4.18, 3.66, 26.93], [3.12, 0.62, 26.7], [8.55, 7.96, 43.01], [7.69, 5.3, 42.81], [8.58, 7.97, 41.09], [6.78, 7.07, 41.08], [0.58, 6.19, 41.08], [7.69, 5.3, 39.28], [8.55, 7.96, 39.1], [7.68, 5.3, 36.83], [8.57, 7.96, 36.65], [7.68, 5.3, 34.86], [0.58, 6.19, 34.86], [6.79, 7.07, 34.86], [8.57, 7.96, 33.07], [7.68, 5.3, 32.9], [8.53, 8.01, 30.62], [7.68, 5.33, 30.45], [8.56, 7.99, 28.65], [6.83, 7.11, 28.62], [0.56, 6.2, 28.64], [7.65, 5.15, 26.93], [6.55, 2.77, 26.7], [1.45, 4.41, 43.01], [0.59, 1.75, 42.81], [1.48, 4.42, 41.09], [8.56, 3.52, 41.08], [2.35, 2.64, 41.08], [0.59, 1.75, 39.28], [1.45, 4.41, 39.1], [0.58, 1.75, 36.83], [1.47, 4.41, 36.65], [0.58, 1.75, 34.86], [2.35, 2.64, 34.86], [8.57, 3.52, 34.86], [1.47, 4.41, 33.07], [0.58, 1.75, 32.9], [1.46, 4.4, 30.64], [0.57, 1.75, 30.45], [1.47, 4.43, 28.65], [8.53, 3.5, 28.68], [2.38, 2.61, 28.67], [0.72, 1.73, 26.93], [8.7, 8.21, 26.7], [6.77, 2.63, 43.01], [5.92, 8.85, 42.81], [6.81, 2.64, 41.09], [5.01, 1.74, 41.08], [7.68, 0.86, 41.08], [5.91, 8.85, 39.28], [6.78, 2.63, 39.1], [5.91, 8.85, 36.83], [6.79, 2.64, 36.65], [5.91, 8.85, 34.86], [7.68, 0.86, 34.86], [5.02, 1.75, 34.86], [6.79, 2.64, 33.07], [5.9, 8.85, 32.9], [6.72, 2.58, 30.62], [5.9, 8.85, 30.46], [6.78, 2.63, 28.66], [4.98, 1.71, 28.62], [7.65, 0.89, 28.63], [5.9, 8.86, 26.92], [5.27, 6.06, 26.7]], "largest_force_eV_per_A": 0.03}, "run_times": ["structure search with the learned potential PET-MAD and D3 (267 atoms): 373 s on 16 vCPUs (AMD EPYC).", "r²SCAN+rVV10 potentials and edges of a bulk crystal in our DFT code, 2 runs (2 to 7 atoms): 4 to 6 s each on 16 vCPUs (AMD EPYC, Intel Xeon).", "HSE06 band edges of a bulk crystal in our DFT code, 2 runs (2 to 7 atoms): 4 to 5 s each on 16 vCPUs (AMD EPYC).", "r²SCAN+rVV10 relaxation of a slab in our DFT code, 3 runs (105 to 267 atoms): 66 to 730 s each on 16 vCPUs (AMD EPYC).", "r²SCAN+rVV10 single point of a slab in our DFT code (267 atoms): 411 s on 60 vCPUs (AMD EPYC).", "r²SCAN+rVV10 single point of a slab in our DFT code, 2 runs (105 to 162 atoms): 84 to 118 s each on 16 vCPUs (AMD EPYC)."]}